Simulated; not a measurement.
{"formula": "K2YIO6", "space_group": "Fm-3m", "property": "Bader charges", "method": {"name": "r²SCAN, with Bader's analysis of the density", "program": "our DFT code", "known_error": "In our tests on over 100 crystals, our DFT code's and VASP's mean charges of an element differed by 0.01 e in the median, and by about 0.3 e at most, in perchlorates, where our DFT code's match a calculation with all the electrons."}, "notes": ["A Bader charge is not an oxidation state: in a salt it's usually smaller, and in an alloy it also counts how the atoms share the space.", "Our own script averages the atoms' charges, and gives any maximum of the density on a bond between two like atoms of a non-metal or metalloid to those atoms.", "The values leave out spin–orbit coupling.", "The remaining notes are on the crystal's structure and ground state.", "The gap in r²SCAN is typically 20 to 30% too narrow, by our tests."], "values": {"mean_charges_e": {"K": 0.84, "Y": 2.29, "I": 3.73, "O": -1.28}, "mean_basin_volumes_Å3": {"K": 16.9, "Y": 12.3, "I": 8.1, "O": 14.2}}, "structure": {"cell": {"a": 8.226}, "sites": [["K", "8c", 0.25, 0.25, 0.25], ["Y", "4a", 0, 0, 0], ["I", "4b", 0.5, 0.5, 0.5], ["O", "24e", 0.2717, 0, 0]], "relaxed_in": "r²SCAN", "starting_structure": "a guess, made by putting other elements into another crystal's structure, and relaxing or resizing it with learned potentials"}, "ground_state": {"method": "r²SCAN", "program": "our DFT code", "energy_above_hull_meV_per_atom": 0, "magnetic_order": "none"}, "run_times": {"this_property": ["Our DFT code, r²SCAN single point with Bader charges (10 atoms, 7×7×7 k-mesh): 13 s on 4 vCPUs (Intel Xeon)."]}}